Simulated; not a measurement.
{"property": "ideal tensile strength", "host": "Si", "host_structure": "hexagonal-diamond", "load": "tension along [0 0 0 1]", "series": ["Ideal strengths of hexagonal-diamond Si", "The ideal strength of hexagonal-diamond crystals in tension along [0 0 0 1]"], "definition": "The crystal is stretched along [0 0 0 1], which is z, with its atoms and the other five stresses relaxed. The x axis is along [2 -1 -1 0]. The ideal strength is the first peak of the true stress against the engineering strain, along a path that keeps the cell's periodicity and the symmetry that the load leaves. It is an upper bound for a crystal with no defects, and real ones usually fail far below it.", "method": "r²SCAN, PBEsol and RPBE each relaxed the crystal and followed its own path, in VASP 6.6.1 (a patched build), in a cell of 4 atoms with 1,536 k-points and Gaussian smearing of 0.1 eV. All values are from plane waves to 600 eV and the PAW dataset Si. Stresses were corrected for the basis's Pulay stress. An optimiser of ours relaxed whatever the load's symmetry leaves free, until what was left should change the stress by about 1% or 0.02 GPa, though a point, even the peak, can be some 6% high where the crystal is about to give way. The highest point was then nudged, within that symmetry, and relaxed again more tightly. A fall of under 2% or 0.03 GPa isn't counted as a peak. The peak is the highest calculated point, so its strain can be off by half a step, and its stress can be about 2% low. HSE06 is a single point at r²SCAN's peak, on 81 k-points. Its stress is the slope of its energy along that path, with r²SCAN's change to the finer mesh added, so it only estimates its own peak. The runs had no spin, and at the highest stress a start from parallel moments found no lower state. r²SCAN's path was tested near its highest stress, and further back if it was unstable there. The test took the phonons by finite displacements (Phonopy), at the 8 wavevectors of a supercell of 32 atoms with 32 k-points, and long waves in every direction from the elastic constants under that stress. It misses instabilities at other wavevectors, and any that has healed by that strain. Wavevectors are in the conventional cell's reciprocal vectors. Gaps are those on the k-mesh. There is no spin–orbit coupling, zero-point motion or temperature.", "known_errors": "On the cases calculated so far, the main method missed its check against published measurements, most of them taken from abstracts or at second hand: the limit in tension should be at least the strength of the best whiskers, nanowires and sheets, and was 2.4 times that at the median of 31 axes. But it was over 10% below in 5, mostly fcc metals along [1 1 0], whose measurements are themselves doubtful. Over all, the order was right in 84% of the pairs whose measurements differ by over 30%. In a sample of cases, a finer k-mesh with less smearing moved most peaks by under 1%, but several metals' by up to 7%. Where a curve pauses, the mesh can also decide whether that pause counts as the first peak, and so change the value severalfold. Single points in a second code, our DFT code, on the same structures gave most peak stresses within 2%, and all over 1 GPa within 6%. Where PBEsol's peak was estimated in the same way as HSE06's, as a test, it missed that functional's own by 1% at the median, but by over 10% in a few cases.", "peak_stress_GPa": {"r2SCAN": 21.4, "PBEsol": 20.4, "RPBE": 18.5, "HSE06": 23.2}, "agreement": "The methods span 4.7 GPa, or 23% of their mean size.", "strain_at_the_peak_percent": {"r2SCAN": 17.5, "PBEsol": 17.5, "RPBE": 17.5}, "how_the_path_ends": {"r2SCAN, PBEsol and RPBE": "The stress passes through a smooth peak."}, "earlier_instability": "In r²SCAN no tested phonon or long wave is clearly unstable at a strain of 15.0%, where the stress is 98% of its highest.", "peak_stress_over_modulus_under_this_load_r2SCAN": 0.098, "unstrained_crystal": {"space_group": "P6_3/mmc (194)", "conventional_cell_to_which_the_indices_refer": {"r2SCAN": {"a_ang": 3.829, "c_ang": 6.337, "gamma": 120.0}, "PBEsol": {"a_ang": 3.826, "c_ang": 6.327, "gamma": 120.0}, "RPBE": {"a_ang": 3.872, "c_ang": 6.395, "gamma": 120.0}}, "modulus_under_this_load_from_the_elastic_constants_r2SCAN_GPa": 218, "the_same_from_a_parabola_through_the_path's_first_three_points_r2SCAN_GPa": 219, "structure_r2SCAN": {"cell_ang": [[3.829, 0.0, 0.0], [-1.915, 3.316, 0.0], [0.0, 0.0, 6.337]], "atoms_ang": ["Si 0.000 2.211 0.010", "Si 1.915 1.105 3.178", "Si 0.000 2.211 2.379", "Si 1.915 1.105 5.547"]}}, "path_r2SCAN": {"columns": ["strain_percent", "stress_GPa", "energy_meV_per_atom", "volume_change_percent", "strain_along_x_percent", "strain_along_y_percent", "the_Si–Si_bond_that_stretches_most_ang", "gap_eV"], "rows": ["0.0 | 0.0 | 0.0 | 0.0 | 0.0 | 0.0 | 2.369 | 0.62", "1.0 | 2.14 | 1.4 | 0.7 | -0.1 | -0.1 | 2.385 | 0.67", "2.5 | 5.19 | 8.3 | 1.8 | -0.3 | -0.3 | 2.41 | 0.74", "5.0 | 9.82 | 31.8 | 3.7 | -0.6 | -0.6 | 2.455 | 0.65", "7.5 | 13.8 | 68.5 | 5.7 | -0.8 | -0.8 | 2.507 | 0.5", "10.0 | 17.1 | 116.3 | 7.8 | -1.0 | -1.0 | 2.564 | 0.38", "12.5 | 19.5 | 172.8 | 10.0 | -1.1 | -1.1 | 2.628 | 0.09", "15.0 | 21.1 | 235.2 | 12.2 | -1.2 | -1.2 | 2.693 | 0.0", "17.5 | 21.4 | 300.2 | 14.3 | -1.4 | -1.4 | 2.774 | 0.0", "20.0 | 21.2 | 365.4 | 16.4 | -1.5 | -1.5 | 2.857 | 0.0", "22.5 | 20.2 | 428.7 | 18.8 | -1.5 | -1.5 | 2.947 | 0.0"]}, "tests_of_stability_r2SCAN": {"columns": ["strain_percent", "lowest_phonon", "stiffness_of_the_softest_long_wave_GPa"], "rows": ["15.0 | 3.00 THz at q = (0, 0, 0.5) | 32.1"]}, "path_PBEsol_strain_percent_and_stress_GPa": "0.0 0.0; 1.0 1.96; 2.5 4.77; 5.0 9.08; 7.5 12.9; 10.0 16.0; 12.5 18.4; 15.0 19.8; 17.5 20.4; 20.0 20.4; 22.5 19.8", "path_RPBE_strain_percent_and_stress_GPa": "0.0 0.0; 1.0 1.88; 2.5 4.56; 5.0 8.62; 7.5 12.1; 10.0 14.9; 12.5 17.0; 15.0 18.1; 17.5 18.5; 20.0 18.2; 22.5 17.2", "at_the_highest_stress_r2SCAN": {"space_group": "P6_3/mmc (194)", "stresses_xx_yy_zz_yz_xz_xy_GPa_tension_positive": [-0.01, -0.01, 21.4, 0.0, 0.0, 0.0], "bonds_in_the_cell_with_their_lengths_unstrained_and_here_ang": ["2 Si–Si: 2.37 to 2.77", "6 Si–Si: 2.35 to 2.38"], "structure": {"cell_ang": [[3.777, 0.0, 0.0], [-1.889, 3.271, 0.0], [0.0, 0.0, 7.446]], "atoms_ang": ["Si 0.000 2.181 0.016", "Si 1.889 1.090 3.739", "Si 0.000 2.181 2.791", "Si 1.889 1.090 6.513"]}}, "gaps_there_on_HSE06's_mesh_eV": {"HSE06": 0.0, "r2SCAN": 0.0}, "run_times": ["r²SCAN relaxation of the crystal, in VASP (4 atoms): 160 s on 16 vCPUs (Intel Xeon).", "r²SCAN relaxations along the path, in VASP (4 atoms): 264 s on 16 vCPUs (AMD EPYC).", "r²SCAN single point at the peak, and a trial of moments, in VASP (4 atoms): 75 s on 16 vCPUs (AMD EPYC).", "HSE06 single point at the peak, in VASP (4 atoms): 266 s on 32 vCPUs (AMD EPYC).", "r²SCAN single point at the peak, in VASP (4 atoms): 8 s on 16 vCPUs (AMD EPYC).", "r²SCAN phonons and stiffness of the unstrained crystal, in VASP (32 atoms): 492 s on 32 vCPUs (Intel Xeon).", "r²SCAN phonons and stiffness of the strained crystal, in VASP (32 atoms): 633 s on 32 vCPUs (AMD EPYC).", "PBEsol relaxation of the crystal, in VASP (4 atoms): 26 s on 16 vCPUs (Intel Xeon).", "PBEsol relaxations along the path, in VASP (4 atoms): 153 s on 16 vCPUs (AMD EPYC).", "RPBE relaxation of the crystal, in VASP (4 atoms): 31 s on 16 vCPUs (AMD EPYC).", "RPBE relaxations along the path, in VASP (4 atoms): 143 s on 16 vCPUs (AMD EPYC)."]}